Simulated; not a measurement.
{"reaction": "ReCl5 + HCOOH → Re(HCOO)Cl4 + HCl", "what": "Protolysis in the gas: the HCOO of HCOOH takes the place of Cl on Re, and that leaves with its H.", "abbreviations": {"HCOO": "formate"}, "about": "One reaction of two uncharged molecules in the gas. The first is a precursor for atomic layer or chemical vapour deposition, a fragment of one or the product of its earlier exchanges, and the other a co-reactant, etchant, by-product or radical that it may meet. Such reactions run where doses overlap, and are only analogues of those on a surface. The reaction was listed by rule, so the same pair may react faster in another way, and its molecules may never have been made. Each is taken as a monomer, though some, such as BH3 and many of Al's, dimerise. Formulas show which atoms are joined, and no multiple bonds.", "method": {"program": "PySCF 2.15.1, in Gaussian basis sets with density fitting. Elements beyond Kr have scalar-relativistic core potentials, and lighter ones no relativity.", "search": "The learned potential OrbMol-v2 searched each molecule's shapes, conformers and spins. It sought the path from random guesses with the bonds half made, and by drawing the free molecules together, and followed each saddle down on both sides. Isomers of one complex are taken to interconvert freely.", "structures": "The lowest few forms of each molecule and the lowest path's saddles were relaxed in ωB97X-D3(BJ), in def2-TZVP with def2-SVP on C and H. So were that path's intermediates, and the reactants' complex and the deepest one where the potential binds them by over 34 kJ/mol, in one whole spin. That functional also gave the harmonic vibrations (by finite differences), the dipoles, the Mayer bond orders and the Hirshfeld charges, whose free atoms are spherical, spin-restricted Hartree–Fock ones. A structure that is marked as repeated is ωB97X-V's instead, as are its vibrations.", "energies": "Single points on those structures in def2-TZVPD, with no counterpoise correction. ωB97M-V is the main method, and each molecule has the spin that is lowest in it. Open shells are unrestricted, and so is a singlet saddle, pair's complex or molecule with a partly filled d shell, where ωB97X-D3(BJ) finds that lower. Those states were tested for stability only in that functional, from which the others start. The d⁰ molecules of Cr, Ru and Os were tested too, unless a doubt says otherwise, but are taken as open shells only where all four functionals prefer that by 8 kJ/mol or more, since exact exchange favours it. Other singlet molecules are restricted and untested. r²SCAN has no exact exchange, and usually puts barriers too low. Spin–orbit coupling is left out, but for the levels of free O, OH and halogen atoms, which are from separate first-order PBE0 runs in our DFT code.", "CCSD(T)": "On restricted Hartree–Fock orbitals with a frozen core, in def2-TZVPP, plus MP2's change on going to def2-QZVPP. It isn't extrapolated to a complete basis. Transition metals' outer s and p shells, and the d shells of Ga to Br and In to I, are correlated in these valence bases with no counterpoise correction, which overbinds their saddles and complexes (by up to 26 kJ/mol, or 39%, in a few tests in MP2).", "thermal_terms": "Ideal gases at 1 bar, of rigid rotors with unscaled harmonic vibrations, each in one conformer. The entropy of modes under about 100 cm⁻¹ is damped by Grimme's formula. All the methods share these terms.", "rates": "Transition-state theory from the free reactants over each saddle, with Eckart's tunnelling. That is in series with their meeting, as hard spheres 5 Å across, and with the products' parting, by detailed balance with such a meeting (or for a single product, with its falling apart at kT/h). They're forward rates, in the limit of high pressure, with any complex in a steady state. An error of 10 kJ/mol changes one eightfold at 300 °C. The shared entropies' error can be tenfold too, and isn't in the spread."}, "known_errors": ["Against measurements on small molecules, ωB97M-V missed three of our five marks. Its reaction enthalpies are off by 7 kJ/mol on average (8%) in 27 cases with no transition metal, which passed, and by 20 (24%) in 14 with one, which missed. Its 16 rates of abstraction are off threefold on average, which passed. Its 12 other rates are off twentyfold, and their changes between like cases by 106%, which missed. The worst are its only two of transition metals: Ti(NMe2)4 with NH3 is ten million times too slow, for no known reason, and Fe(CO)4 with H2, which changes spin, 20,000 times too fast. Its 20 activation energies are off by 7 kJ/mol (42%), which missed. In that order CCSD(T), which lacks that Ti case, is off by 6%, 16%, elevenfold, eightfold and 21%. Four more cases have no calculated rate. Nearly all the rates are of silanes and germanes, and none is of Mo, W, Ru, Rh or Ir, nor of an exchange between centres, a silylation, an addition to an oxo or a transfer of O.", "In 47 random cases with a rate, most of them small, a separate search from other random starts gave one over ten times higher in 1 (2%), by 300,000 times, and over ten times lower in 2.", "DFT refines only the potential's lowest saddle for a stage, unless that fails. "], "molecules": {"ReCl5": {"spin": "triplet", "other_spins_over_it_kJ_mol": {"singlet, as one determinant that mixes spins (⟨S²⟩ is 1.00 in ωB97M-V), so the pure spin's gap can be twice this": {"ωB97M-V": 32.3, "PW6B95-D3(BJ)": 27.5, "PBE0-D3(BJ)": 29.9, "r²SCAN-D4": 32.7}}, "reacting_bonds": ["Re–Cl 2.29 Å, order 1.04"], "charges_e": ["Re +0.46"], "dipole_D": 0.01, "symmetry_number": 6}, "HCOOH": {"spin": "singlet", "reacting_bonds": ["H–O 0.97 Å, order 0.95"], "dipole_D": 1.52, "symmetry_number": 1}, "Re(HCOO)Cl4": {"spin": "triplet", "other_spins_over_it_kJ_mol": {"singlet, as one determinant that mixes spins (⟨S²⟩ is 0.97 in ωB97M-V), so the pure spin's gap can be twice this": {"ωB97M-V": 30.6, "PW6B95-D3(BJ)": 25.7, "PBE0-D3(BJ)": 28.6, "r²SCAN-D4": 31.7}}, "reacting_bonds": ["Re–O 2.11 Å, order 0.58; summed over that group's 2 donor atoms, 1.15"], "charges_e": ["Re +0.50"], "dipole_D": 1.98, "symmetry_number": 2}, "HCl": {"spin": "singlet", "reacting_bonds": ["H–Cl 1.28 Å, order 0.99"], "dipole_D": 1.26, "symmetry_number": 1}}, "reaction_enthalpy_at_298_K_kJ_mol": {"ωB97M-V": -6.4, "PW6B95-D3(BJ)": 4.6, "PBE0-D3(BJ)": 9.1, "r²SCAN-D4": -6.3, "CCSD(T)": -12.1, "range": "21.2 kJ/mol, of values near zero", "signs": "differ"}, "of_which_zero_point_kJ_mol": -10.0, "reaction_entropy_at_298_K_J_mol_K": -25.8, "ωB97M-V_reaction_free_energy_at_1_bar_kJ_mol": {"100 °C": 3.4, "200 °C": 5.9, "300 °C": 8.3, "400 °C": 10.6}, "paths": [{"whole_spin": "triplet", "tries": 64, "path": "The lowest found. A lower one may exist.", "stages": [{"repeated": "So it was repeated in ωB97X-V, which gave any structure and vibrations here.", "no_barrier": "On the potential the free products can fall together into the reactants' complex with no barrier. ωB97X-V single points at 21 places on that approach, from -1 to -103 kJ/mol over those molecules in their lowest spins (with the zero of the first run), show none over 4 kJ/mol, though one between two of them wouldn't show, and that functional and basis tend to bind more than ωB97M-V does."}]}], "rates": {"no_saddle": "The methods enter only by the reaction's free energy, so their agreement says nothing of the rate's error.", "°C": [100, 200, 300, 400], "log10_rate_constant_cm3_per_molecule_and_s": {"ωB97M-V": [-10.0, -10.1, -10.2, -10.2], "PW6B95-D3(BJ)": [-11.4, -11.2, -11.1, -11.0], "PBE0-D3(BJ)": [-12.1, -11.7, -11.5, -11.3], "r²SCAN-D4": [-10.0, -10.1, -10.2, -10.2], "CCSD(T)": [-9.6, -9.7, -9.8, -9.8], "range": [2.5, 2.0, 1.7, 1.5]}, "ωB97M-V_log10_chance_per_collision": [-0.6, -0.7, -0.8, -0.8], "ωB97M-V_limited_at_300_°C_by": "the products' parting, so this is only a ceiling, and the need to line up can make the real rate far lower"}, "doubts": ["An open 5d shell has strong spin–orbit coupling, which is left out, and can move these energies by tens of kJ/mol."], "run_times": ["search over shapes, conformers and spins, with the learned potential OrbMol-v2, 4 runs (2 to 9 atoms): 10 to 43 s each on 4 vCPUs (AMD EPYC, Intel Xeon).", "ωB97X-D3(BJ) relaxations and vibrations, and single points in four functionals, in PySCF (6 atoms): 3,505 s on 16 vCPUs (AMD EPYC).", "ωB97X-D3(BJ) relaxations and vibrations, and single points in four functionals, in PySCF, 2 runs (2 to 5 atoms): 8 to 63 s each on 4 vCPUs (AMD EPYC).", "ωB97X-D3(BJ) relaxations and vibrations, and single points in four functionals, in PySCF (9 atoms): 5,239 s on 8 vCPUs (AMD EPYC).", "search for a reaction's path, with the learned potential OrbMol-v2 (11 atoms): 270 s on 16 vCPUs (AMD EPYC).", "ωB97X-D3(BJ) single points along a path, and a saddle search from its top, in PySCF (11 atoms): 5,315 s on 16 vCPUs (AMD EPYC).", "ωB97X-V single points along a path, in PySCF (11 atoms): 1,982 s on 32 vCPUs (Intel Xeon).", "ωB97X-D3(BJ) relaxation of a complex, its vibrations, and single points in four functionals, in PySCF (11 atoms): 2,099 s on 16 vCPUs (AMD EPYC).", "ωB97X-V relaxation of a complex, its vibrations, and single points in four functionals, in PySCF (11 atoms): 1,809 s on 32 vCPUs (AMD EPYC).", "CCSD(T) in a triple-zeta basis, and MP2 in that and a quadruple-zeta one, in PySCF (6 atoms): 4,475 s on 16 vCPUs (AMD EPYC).", "CCSD(T) in a triple-zeta basis, and MP2 in that and a quadruple-zeta one, in PySCF, 2 runs (2 to 5 atoms): 4 to 26 s each on 4 vCPUs (AMD EPYC).", "CCSD(T) in a triple-zeta basis, and MP2 in that and a quadruple-zeta one, in PySCF (9 atoms): 8,584 s on 32 vCPUs (AMD EPYC)."]}